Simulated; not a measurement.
{"material": "P6/mmm NbAu₂(11-20) on P4/nmm Bi₂OS₂(001)", "family": "metals on semiconductors and insulators", "design": {"substrate": "Bi2OS2", "film": "NbAu2", "fit": 1}, "method": "One abrupt interface between two stoichiometric slabs in vacuum, at 0 K, with the film strained to the substrate. Indices are on the axes of each space group's standard setting. Each crystal was relaxed beforehand in r²SCAN+rVV10 in VASP. The learned potential PET-MAD ranked its faces and endings, and with D3 chose the arrangement, and but for magnetic metals and some other magnets set the film's thinning and inner displacements and each slab's far face, which DFT holds as they are. r²SCAN+rVV10 in our DFT code (PAW, 480 eV, dipole correction) relaxed up to 6 Å on each side of the interface, and the same atoms of each slab alone, for up to three pairs of endings. The values are those of the pair with the highest work of separation less the cost of its two cuts, which is the potential's. Band edges are those of the unstrained bulk crystals in HSE06, plus any spin–orbit shift, lined up by the atoms' potentials in each slab's middle, and followed to the interface along any field there. The spin–orbit shifts of Bi₂OS₂ are HSE06's own, on that build. They're how far the whole zone's edges move, against the mean potential, when the coupling is turned on.", "check_against_measurements": {"summary": "The barriers were compared with published measurements on 249 pairs, whatever face was measured and with a pair's two barriers related by its measured gap, and were 0.45 eV off for electrons and 0.53 for holes (root mean square), with the largest misses on wide gaps. Their differences between two substrates under one metal beat predicting none, though for electrons only narrowly without the gaps of over 5 eV, but those between two metals on one substrate didn't: they were 0.44 eV off against 0.38, though 70% of those measured at 0.2 eV or more had the right sign. The works were compared with those of 62 pairs, mostly from liquid drops on ceramics or glass and then raised by 28% (the median by which the solid metals' calculated surface energies exceed their liquids' measured surface tensions), and were 0.76 J/m² too high on average, most of all on nitrides, SiC and diamond, and their differences were worse than predicting none (1.04 against 0.54 J/m²). The dipole is unchecked. Where two metals' barriers were calculated to differ by 0.65 eV or more, the measured difference was typically a third of that, so a ranking of metals is the calculation's, and may not hold in real contacts. The 25 electron barriers that were calculated at 0.6 eV or less, with 1.5 eV or more for holes, were 0.5 eV too low on average. About a fifth of the library was added after this comparison: most of its magnets, ordered alloys and semimetals, every crystal of over 24 atoms, and those with Pr, Nd or a noble gas. Eleven electron barriers with those metals, seven of them Cr's, were then 0.77 eV off, or 0.43 without Cr on BN, which was 2.2 eV too low. Three more were stopped unfinished.", "properties": {"electron barrier": {"bar": "missed, with an error in a change of substrate of 0.63 eV, against a bar of 0.40 and 1.31 for predicting no change", "least_change_taken_as_resolved": "0.65 eV"}, "hole barrier": {"bar": "missed, with an error in a change of substrate of 0.80 eV, against a bar of 0.40 and 1.71 for predicting no change", "least_change_taken_as_resolved": "0.8 eV"}}, "failed": {"a barrier's change between two metals on one substrate": "an error of 0.44 eV, against a bar of 0.40 and 0.38 for predicting no change", "work of separation": "an error in a change of 1.04 J/m², against a bar of 0.45 and 0.54 for predicting no change"}}, "known_limit": "Against measurements of liquid metals on crystals with a gap, this method's works of separation did worse than predicting no change. They are those of ideal, clean faces, and can be many times the measured ones, above all on diamond, SiC and nitrides.", "warnings": ["Nothing tests how far the two crystals would react in time, or whether this interface could be grown. Other faces, endings or oxygen contents can give very different values."], "caution": "Some of these results are doubtful; see the notes after them.", "substrate": {"formula": "Bi2OS2", "space_group": "P4/nmm", "lattice_lengths_A": [3.951, 3.951, 13.92], "face": "(001)", "cells_in_the_ending": 1, "outer_planes_before_relaxing": "S, Bi at 0.4 Å, S at 2.9 Å", "on_the_relaxed_bare_face": "each element's outermost atom lies at a depth of 0.0 Å for S, 0.4 Å for Bi and 5.4 Å for O", "hse06_gap_eV": 0.66, "r2scan_rvv10_gap_without_spin_orbit_coupling_eV": 1.16, "spin_orbit_coupling_included": true, "bare_ionisation_energy_eV": 5.45, "bare_electron_affinity_eV": 4.79}, "film": {"formula": "NbAu2", "space_group": "P6/mmm", "lattice_lengths_A": [4.65, 4.65, 2.733], "face": "(11-20)", "cells_in_the_ending": 1, "outer_planes_before_relaxing": "NbAu₂, NbAu₂ at 2.3 Å", "on_the_relaxed_bare_face": "each element's outermost atom lies at a depth of 0.0 Å for Au and 0.3 Å for Nb", "note": "The lattice lengths are the unstrained crystal's, and the bare levels the strained film's.", "bare_work_function_eV": 4.96}, "fit": "2 cells of NbAu₂(11-20) on 3 of Bi₂OS₂(001), with [0001] along [110], in 46.8 Å² and 90 atoms; the film is strained by +4.0% and +2.2% in the plane and −2.8% along its normal", "values": {"electron_barrier_eV": null, "hole_barrier_eV": null, "work_of_separation_J_per_m2": 1.91, "shortest_distance_across_A": 2.42, "interface_dipole_eV": null}, "standard_errors": {"electron_barrier_eV": null, "hole_barrier_eV": null, "interface_dipole_eV": null}, "definitions": {"electron_barrier_eV": "The substrate's conduction edge less the Fermi level.", "hole_barrier_eV": "The Fermi level less the substrate's valence edge.", "work_of_separation_J_per_m2": "The energy to part the interface into two relaxed slabs, with the film still strained.", "shortest_distance_across_A": "The shortest distance between an atom of the substrate and one of the film.", "interface_dipole_eV": "How far joining raises the film's levels against the substrate's, from where a common vacuum level puts them.", "standard_errors": "Rough allowances for tied endings, a field in a slab, charge in r²SCAN's bands or a semimetal's gap on the k-mesh. They aren't statistical, and leave out the method's own error."}, "search": ["the learned potential PET-MAD, with D3's dispersion, relaxed 32 placings, and has a work of separation of 1.97 J/m² for this one", "Bi₂OS₂ ends, before relaxing and in one cell of its face, in S, Bi at 0.4 Å, S at 2.9 Å", "NbAu₂ ends, before relaxing and in one cell of its face, in NbAu₂, NbAu₂ at 2.3 Å"], "other_endings": [], "bonding": "shortest distance across 2.42 Å (Nb–S, the film's atom first); contacts within 1.17 times their covalent radii and 0.7 Å of both atoms' shortest: Nb–S 8.5 per nm² at 2.42–2.47 Å, Au–S 6.4 per nm² at 2.44–2.53 Å", "structure": {"cell_A": [[3.951, 3.951, 0.0], [-7.902, 3.951, 0.0], [0.0, 0.0, 50.4]], "symbols": "S Bi S Bi O O Bi S Bi S S Bi S Bi O O Bi S Bi S S Bi S Bi O O Bi S Bi S S Bi S Bi O O Bi S Bi S S Bi S Bi O O Bi S Bi S S Bi S Bi O O Bi S Bi S Nb Au Au Nb Au Au Nb Au Au Nb Au Au Nb Au Au Nb Au Au Nb Au Au Nb Au Au Nb Au Au Nb Au Au", "substrate_atoms": 60, "positions_from_the_learned_potential_A": [[-3.95, 5.93, 6.66], [-1.98, 3.95, 7.01], [-1.97, 3.95, 9.49], [-3.95, 5.93, 10.83], [-3.95, 3.95, 12.08], [-1.98, 5.93, 12.08], [-1.98, 3.95, 13.34], [-3.95, 5.93, 14.69], [-3.95, 5.93, 17.19], [-1.98, 3.95, 17.55], [-3.95, 5.93, 20.53], [-1.98, 3.95, 20.89], [-1.98, 3.95, 23.39], [-3.95, 5.93, 24.75], [-3.95, 3.95, 26.0], [-1.98, 5.93, 26.0], [-1.98, 3.95, 27.26], [-3.87, 6.0, 29.0], [-2.88, 7.07, 31.18], [-0.56, 3.83, 31.93], [0.0, 1.98, 6.66], [-5.93, 3.95, 7.01], [-5.93, 3.95, 9.49], [0.0, 1.98, 10.83], [0.0, 0.0, 12.08], [1.98, 1.98, 12.08], [-5.93, 3.95, 13.34], [0.0, 1.98, 14.69], [0.0, 1.98, 17.19], [-5.93, 3.95, 17.55], [0.0, 1.98, 20.53], [-5.93, 3.95, 20.89], [-5.93, 3.95, 23.39], [0.0, 1.98, 24.75], [0.0, 0.0, 26.0], [1.98, 1.98, 26.0], [-5.93, 3.95, 27.26], [-0.05, 2.0, 28.52], [1.38, 2.33, 30.55], [-5.5, 5.25, 33.1], [-3.95, 1.98, 6.66], [1.97, 3.95, 7.01], [1.98, 3.95, 9.49], [0.0, 5.93, 10.83], [0.0, 3.95, 12.08], [-1.98, 1.98, 12.08], [1.98, 3.95, 13.34], [0.0, 5.93, 14.69], [0.0, 5.93, 17.19], [1.98, 3.95, 17.55], [0.0, 5.93, 20.53], [1.98, 3.95, 20.89], [1.98, 3.95, 23.39], [0.0, 5.93, 24.75], [0.0, 3.95, 26.0], [-1.98, 1.98, 26.0], [1.98, 3.95, 27.26], [0.06, 5.86, 28.64], [-3.85, 2.26, 31.16], [-0.99, 0.66, 33.02], [0.66, 0.99, 43.46], [-2.24, 1.93, 43.74], [-4.33, 4.02, 43.74], [-2.31, 3.95, 41.49], [-5.28, 4.96, 41.36], [-1.3, 0.98, 41.36], [0.66, 0.99, 39.14], [-2.33, 2.0, 39.14], [-4.25, 3.93, 39.14], [-2.29, 3.95, 36.83], [-5.32, 5.0, 36.96], [-1.27, 0.96, 36.95], [2.65, 2.99, 34.8], [-2.3, 1.99, 34.66], [-4.23, 3.89, 34.71], [2.64, 2.96, 43.46], [-0.26, 3.9, 43.74], [-2.36, 6.0, 43.74], [-0.33, 5.93, 41.49], [-3.31, 6.93, 41.36], [0.68, 2.95, 41.36], [2.63, 2.96, 39.14], [-0.35, 3.98, 39.14], [-2.28, 5.91, 39.14], [-0.33, 5.9, 36.82], [-3.3, 6.92, 36.9], [0.62, 3.01, 36.81], [0.66, 0.95, 34.78], [-0.39, 4.03, 34.45], [-2.4, 6.02, 34.51]], "relaxed_positions_A": [[-3.95, 5.93, 6.66], [-1.98, 3.95, 7.01], [-1.97, 3.95, 9.49], [-3.95, 5.93, 10.83], [-3.95, 3.95, 12.08], [-1.98, 5.93, 12.08], [-1.98, 3.95, 13.34], [-3.95, 5.93, 14.69], [-3.95, 5.93, 17.19], [-1.98, 3.95, 17.55], [-3.95, 5.93, 20.53], [-1.98, 3.95, 20.89], [-1.98, 3.95, 23.39], [-3.95, 5.93, 24.75], [-3.95, 3.95, 26.0], [-1.98, 5.93, 26.0], [-1.98, 3.95, 27.26], [-3.86, 6.01, 28.97], [-2.88, 6.98, 31.2], [-0.53, 3.8, 31.96], [0.0, 1.98, 6.66], [-5.93, 3.95, 7.01], [-5.93, 3.95, 9.49], [0.0, 1.98, 10.83], [0.0, 0.0, 12.08], [1.98, 1.98, 12.08], [-5.93, 3.95, 13.34], [0.0, 1.98, 14.69], [0.0, 1.98, 17.19], [-5.93, 3.95, 17.55], [0.0, 1.98, 20.53], [-5.93, 3.95, 20.89], [-5.93, 3.95, 23.39], [0.0, 1.98, 24.75], [0.0, 0.0, 26.0], [1.98, 1.98, 26.0], [-5.93, 3.95, 27.26], [-0.07, 1.99, 28.53], [1.39, 2.2, 30.56], [-5.46, 5.23, 33.12], [-3.95, 1.98, 6.66], [1.97, 3.95, 7.01], [1.98, 3.95, 9.49], [0.0, 5.93, 10.83], [0.0, 3.95, 12.08], [-1.98, 1.98, 12.08], [1.98, 3.95, 13.34], [0.0, 5.93, 14.69], [0.0, 5.93, 17.19], [1.98, 3.95, 17.55], [0.0, 5.93, 20.53], [1.98, 3.95, 20.89], [1.98, 3.95, 23.39], [0.0, 5.93, 24.75], [0.0, 3.95, 26.0], [-1.98, 1.98, 26.0], [1.98, 3.95, 27.26], [0.03, 5.87, 28.63], [-3.82, 2.25, 31.16], [-1.0, 0.67, 33.01], [0.65, 1.01, 43.51], [-2.25, 1.95, 43.79], [-4.34, 4.05, 43.79], [-2.32, 3.98, 41.55], [-5.3, 4.98, 41.41], [-1.31, 1.0, 41.41], [0.65, 1.01, 39.19], [-2.34, 2.02, 39.19], [-4.27, 3.96, 39.19], [-2.3, 3.93, 36.9], [-5.33, 5.02, 36.99], [-1.29, 1.0, 36.99], [2.64, 3.02, 34.81], [-2.3, 1.99, 34.68], [-4.21, 3.91, 34.75], [2.62, 2.99, 43.51], [-0.28, 3.93, 43.79], [-2.37, 6.02, 43.79], [-0.35, 5.95, 41.55], [-3.32, 6.96, 41.41], [0.67, 2.97, 41.41], [2.62, 2.99, 39.19], [-0.36, 4.0, 39.19], [-2.29, 5.93, 39.19], [-0.3, 5.94, 36.88], [-3.33, 6.96, 36.96], [0.62, 3.03, 36.87], [0.64, 0.99, 34.79], [-0.37, 4.0, 34.48], [-2.33, 5.98, 34.66]], "largest_force_eV_per_A": 0.041}, "notes_on_the_results": {"warnings": ["The joined cell has rearranged, moving an atom of S in Bi₂OS₂ by 2.1 Å, and another search could end elsewhere.", "The crystals have begun to react or mix, and the values include that. These atoms have lost at least half of their shortest bonds to their own crystal, and are bonded to the other: 1 S of Bi₂OS₂ (from Bi to Au) and 2 S of Bi₂OS₂ (from Bi to Nb).", "The comparison with measurements had no search of the whole zone, and took every spin–orbit shift from r²SCAN, so it doesn't test how the edges of Bi₂OS₂ are found here."], "why_null": "Values of electron_barrier_eV, hole_barrier_eV and interface_dipole_eV that aren't known to be sound are left out."}, "run_times": ["structure search with the learned potential PET-MAD and D3 (90 atoms): 172 s on 16 vCPUs (AMD EPYC).", "r²SCAN+rVV10 potentials and edges of a bulk crystal in our DFT code (10 atoms): 5 s on 16 vCPUs (AMD EPYC).", "HSE06 band edges of a bulk crystal in our DFT code (10 atoms): 9 s on 16 vCPUs (AMD EPYC).", "r²SCAN+rVV10 relaxation of a slab in our DFT code, 3 runs (30 to 90 atoms): 21 to 174 s each on 16 vCPUs (AMD EPYC, Intel Xeon).", "r²SCAN+rVV10 single point of a slab in our DFT code, 3 runs (30 to 90 atoms): 18 to 167 s each on 16 vCPUs (AMD EPYC).", "HSE06 band edges of Bi₂OS₂, at listed points and over the zone, in our DFT code (10 atoms): 23 s on 16 vCPUs (Intel Xeon).", "HSE06 band edges of Bi₂OS₂ over the zone, without and with spin–orbit coupling, each started from r²SCAN, in our DFT code (10 atoms): 63 s on 16 vCPUs (Intel Xeon)."]}